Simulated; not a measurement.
{"material": "I-42d ZnGeP₂(100) on Pnma MoO₃(100)", "family": "junctions of semiconductors and insulators", "design": {"substrate": "MoO3", "film": "ZnGeP2", "fit": 1}, "method": "One abrupt interface between two stoichiometric slabs in vacuum, at 0 K, with the film strained to the substrate. Indices are on the axes of each space group's standard setting. Each crystal was relaxed beforehand in r²SCAN+rVV10 in VASP. The learned potential PET-MAD ranked its faces and endings, and with D3 chose the arrangement, and but for magnetic metals and some other magnets set the film's thinning and inner displacements and each slab's far face, which DFT holds as they are. r²SCAN+rVV10 in our DFT code (PAW, 480 eV, dipole correction) relaxed up to 6 Å on each side of the interface, and the same atoms of each slab alone, for up to three pairs of endings. The values are those of the pair with the highest work of separation less the cost of its two cuts, which is the potential's less what the bare slabs gain in DFT. Band edges are those of the unstrained bulk crystals in HSE06, plus any spin–orbit shift from r²SCAN in VASP, lined up by the atoms' potentials in each slab's middle, and followed to the interface along any field there.", "check_against_measurements": {"summary": "The valence offsets were compared with published measurements on 103 pairs, whatever face was measured, and the conduction offsets on 40, many of them derived from measured gaps. They were 0.91 and 0.93 eV off (root mean square). Half of the valence offsets were within 0.38 eV, but 19 missed by over 1 eV, and the worst by 3.9 eV. Sorted afterwards, those with a face that is said to be made neutral by a partly filled plane, or with a warning of a field, did no better than predicting no change, and those with a gap of over 6 eV were about 1.2 eV off. The work and the dipole are unchecked. About a fifth of the library was added after this comparison: most of its magnets, ordered alloys and semimetals, every crystal of over 24 atoms, and those with Pr, Nd or a noble gas.", "properties": {"valence offset": {"bar": "missed, with a mean error in a change of 0.92 eV, against a bar of 0.35 and 1.76 for predicting no change", "least_change_taken_as_resolved": "0.95 eV"}, "conduction offset": {"bar": "missed, with a mean error in a change of 0.70 eV, against a bar of 0.35 and 1.42 for predicting no change", "least_change_taken_as_resolved": "0.95 eV"}}}, "warnings": ["Nothing tests how far the two crystals would react in time, or whether this interface could be grown. Other faces, endings or oxygen contents can give very different values."], "caution": "Some of these results are doubtful; see the notes after them.", "substrate": {"formula": "MoO3", "space_group": "Pnma", "lattice_lengths_A": [13.616, 3.687, 3.901], "face": "(100)", "cells_in_the_ending": 1, "outer_planes_before_relaxing": "O, MoO at 1.8 Å, O at 2.2 Å", "on_the_relaxed_bare_face": "each element's outermost atom lies at a depth of 0.0 Å for O and 1.7 Å for Mo", "hse06_gap_eV": 3.2, "r2scan_rvv10_gap_without_spin_orbit_coupling_eV": 2.25, "spin_orbit_coupling_included": true, "bare_ionisation_energy_eV": 9.53, "bare_electron_affinity_eV": 6.33}, "film": {"formula": "ZnGeP2", "space_group": "I-42d", "lattice_lengths_A": [5.432, 5.432, 10.681], "face": "(100)", "cells_in_the_ending": 1, "outer_planes_before_relaxing": "ZnGe, P₄ at 1.4 Å, Zn₂Ge₂ at 2.7 Å (the cut goes through a plane of Zn₂Ge₂, and leaves it partly filled, with ZnGe)", "on_the_relaxed_bare_face": "each element's outermost atom lies at a depth of 0.0 Å for Ge, 1.3 Å for Zn and 1.5 Å for P", "note": "The lattice lengths are the unstrained crystal's, and the bare levels the strained film's.", "hse06_gap_eV": 1.87, "r2scan_rvv10_gap_without_spin_orbit_coupling_eV": 1.39, "spin_orbit_coupling_included": true, "bare_ionisation_energy_eV": 4.87, "bare_electron_affinity_eV": 3.01}, "fit": "1 cell of ZnGeP₂(100) on 4 of MoO₃(100), with [010] along [011], in 57.5 Å² and 168 atoms; the film is strained by +2.6% and −3.3% in the plane and +0.5% along its normal", "values": {"valence_offset_eV": 2.63, "conduction_offset_eV": 1.29, "work_of_separation_J_per_m2": 0.66, "shortest_distance_across_A": 1.86, "interface_dipole_eV": -2.03, "alignment": "staggered (type II), with the lower conduction edge in MoO₃ and the higher valence edge in ZnGeP₂"}, "standard_errors": {"work_of_separation_J_per_m2": 0.12, "valence_offset_eV": 0.21, "conduction_offset_eV": 0.21, "interface_dipole_eV": 0.34, "shortest_distance_across_A": 0.14}, "definitions": {"valence_offset_eV": "The film's valence edge less the substrate's.", "conduction_offset_eV": "The film's conduction edge less the substrate's.", "work_of_separation_J_per_m2": "The energy to part the interface into two relaxed slabs, with the film still strained.", "shortest_distance_across_A": "The shortest distance between an atom of the substrate and one of the film.", "interface_dipole_eV": "How far joining raises the film's levels against the substrate's, from where a common vacuum level puts them.", "standard_errors": "Rough allowances for tied endings, a field in a slab, charge in r²SCAN's bands or a semimetal's gap on the k-mesh. They aren't statistical, and leave out the method's own error."}, "search": ["the learned potential PET-MAD, with D3's dispersion, relaxed 32 placings of 2 pairs of endings, and has a work of separation of 0.71 J/m² for this one", "MoO₃ ends, before relaxing and in one cell of its face, in O, MoO at 1.8 Å, O at 2.2 Å", "ZnGeP₂ ends, before relaxing and in one cell of its face, in ZnGe, P₄ at 1.4 Å, Zn₂Ge₂ at 2.7 Å (the cut goes through a plane of Zn₂Ge₂, and leaves it partly filled, with ZnGe)"], "other_endings": ["in the same DFT with ZnGeP₂ ending in P₂, Zn₂Ge₂ at 1.4 Å, P₄ at 2.7 Å (the cut goes through a plane of P₄, and leaves it partly filled, with P₂), which ranks 0.10 J/m² behind: valence offset +2.48 eV, conduction offset +1.14 eV, dipole −1.47 eV and work of separation 0.41 J/m², with a bare ionisation energy of 5.59 eV for ZnGeP₂ and P–O nearest across (its joined cell's furthest atom, of Zn, moved 0.91 Å; less sure, for next to no gap in the joined cell)", "another pair of endings ties with the first, in this ranking or in the potential's alone, so its values could have come first"], "bonding": "shortest distance across 1.86 Å (Ge–O, the film's atom first); contacts within 1.17 times their covalent radii and 0.7 Å of both atoms' shortest: Ge–O 3.5 per nm² at 1.86–1.89 Å, Zn–O 3.5 per nm² at 2.04–2.08 Å", "structure": {"cell_A": [[3.687, 3.901, 0.0], [-7.374, 7.803, 0.0], [0.0, 0.0, 57.6]], "symbols": "O Mo O O O O Mo O O Mo O O O O Mo O O Mo O O O O Mo O O Mo O O O O Mo O O Mo O O O O Mo O O Mo O O O O Mo O O Mo O O O O Mo O O Mo O O O O Mo O O Mo O O O O Mo O O Mo O O O O Mo O O Mo O O O O Mo O O Mo O O O O Mo O Zn Ge P P P P Zn Zn Ge Ge P P P P Zn Zn Ge Ge P P P P Zn Zn Ge Ge P P P P Zn Zn Ge Ge P P P P Zn Zn Ge Ge P P P P Zn Zn Ge Ge P P P P Zn Zn Ge Ge P P P P Zn Zn Ge Ge P P P P Zn Ge", "substrate_atoms": 96, "positions_from_the_learned_potential_A": [[-2.77, 4.01, 6.69], [-2.77, 4.18, 8.34], [-2.77, 5.92, 8.56], [-0.93, 3.89, 8.88], [-2.77, 7.8, 10.72], [-0.93, 5.78, 11.02], [-0.92, 7.51, 11.25], [-0.92, 7.67, 12.91], [-2.77, 5.72, 13.51], [-2.77, 5.55, 15.17], [-2.77, 7.72, 15.4], [-0.92, 5.85, 15.7], [-2.77, 5.85, 17.52], [-0.92, 3.98, 17.83], [-0.92, 6.15, 18.05], [-0.92, 5.99, 19.72], [-2.77, 4.04, 20.32], [-2.76, 4.2, 21.97], [-2.7, 5.94, 22.21], [-0.92, 3.84, 22.62], [-2.76, 7.79, 24.45], [-0.9, 5.84, 24.41], [-0.89, 7.53, 24.77], [-0.7, 7.29, 26.55], [-2.77, 7.92, 6.69], [-2.77, 8.09, 8.34], [-2.77, 9.82, 8.56], [-0.93, 7.79, 8.88], [-6.46, 7.8, 10.72], [-4.61, 5.78, 11.02], [-4.61, 7.51, 11.25], [-4.61, 7.67, 12.91], [-2.77, 9.62, 13.51], [-2.77, 9.45, 15.17], [-6.45, 7.72, 15.4], [-4.61, 5.85, 15.7], [-2.77, 9.75, 17.52], [-0.92, 7.89, 17.83], [-4.61, 6.15, 18.05], [-4.61, 5.99, 19.72], [-2.77, 7.94, 20.32], [-2.78, 8.09, 21.97], [-2.83, 9.83, 22.22], [-0.93, 7.91, 22.58], [-6.49, 7.81, 24.35], [-4.63, 5.78, 24.92], [-4.63, 7.54, 24.83], [-4.77, 8.01, 26.49], [-6.45, 7.92, 6.69], [-6.45, 8.09, 8.34], [0.92, 2.02, 8.56], [-4.61, 7.79, 8.88], [0.92, 3.9, 10.72], [-4.61, 9.68, 11.02], [2.76, 3.61, 11.25], [2.77, 3.77, 12.91], [0.92, 1.82, 13.51], [0.92, 1.65, 15.17], [0.92, 3.82, 15.4], [-4.61, 9.75, 15.7], [0.92, 1.95, 17.52], [-4.61, 7.89, 17.83], [-4.61, 10.05, 18.05], [-4.61, 9.89, 19.72], [-6.45, 7.94, 20.32], [-6.44, 8.1, 21.97], [0.99, 2.04, 22.21], [-4.61, 7.73, 22.61], [0.96, 3.97, 24.29], [-4.62, 9.68, 24.48], [2.75, 3.57, 24.8], [2.58, 3.5, 26.53], [0.92, 4.01, 6.69], [0.92, 4.18, 8.34], [0.92, 5.92, 8.56], [2.76, 3.89, 8.88], [-2.77, 3.9, 10.72], [-0.93, 1.88, 11.02], [-0.92, 3.61, 11.25], [-0.92, 3.77, 12.91], [0.92, 5.72, 13.51], [0.92, 5.55, 15.17], [-2.77, 3.82, 15.4], [-0.92, 1.95, 15.7], [0.92, 5.85, 17.52], [2.77, 3.98, 17.83], [-0.92, 2.25, 18.05], [-0.92, 2.08, 19.72], [0.92, 4.04, 20.32], [0.93, 4.21, 21.97], [0.87, 5.96, 22.2], [2.77, 4.0, 22.54], [-2.75, 3.98, 24.35], [-0.91, 1.99, 24.97], [-0.89, 3.71, 24.76], [-0.77, 4.33, 26.48], [0.86, 3.78, 50.91], [-2.76, 7.83, 50.64], [-2.85, 9.92, 50.82], [0.77, 1.58, 50.7], [-2.75, 5.64, 50.63], [0.86, 5.99, 50.53], [-4.71, 5.71, 49.17], [-4.79, 9.66, 49.22], [-0.93, 1.86, 49.18], [-0.94, 5.68, 49.09], [-0.98, 3.76, 47.78], [-1.0, 7.66, 47.8], [2.7, 3.8, 47.84], [-4.69, 7.69, 47.83], [0.87, 3.78, 46.4], [-2.83, 3.79, 46.39], [-2.85, 7.68, 46.43], [-6.54, 7.67, 46.44], [-2.84, 9.63, 45.12], [0.84, 1.81, 45.09], [-2.83, 5.75, 45.09], [0.85, 5.73, 45.07], [-4.69, 5.73, 43.68], [-4.68, 9.63, 43.68], [-1.0, 1.83, 43.69], [-1.0, 5.72, 43.69], [-1.0, 3.78, 42.39], [-1.01, 7.66, 42.36], [2.7, 3.79, 42.36], [-4.68, 7.68, 42.34], [0.84, 3.78, 40.95], [-2.84, 3.78, 40.95], [-2.84, 7.68, 40.97], [-6.53, 7.68, 40.96], [-2.84, 9.63, 39.66], [0.84, 1.81, 39.64], [-2.83, 5.75, 39.63], [0.85, 5.73, 39.61], [-4.69, 5.73, 38.22], [-4.68, 9.63, 38.22], [-1.0, 1.83, 38.24], [-1.0, 5.72, 38.24], [-1.0, 3.78, 36.94], [-1.01, 7.66, 36.91], [2.7, 3.79, 36.9], [-4.68, 7.68, 36.89], [0.84, 3.78, 35.49], [-2.84, 3.78, 35.49], [-2.84, 7.68, 35.51], [-6.53, 7.68, 35.51], [-2.84, 9.63, 34.21], [0.84, 1.81, 34.18], [-2.83, 5.75, 34.18], [0.85, 5.73, 34.16], [-4.69, 5.73, 32.72], [-4.69, 9.53, 32.77], [-1.0, 1.82, 32.77], [-0.99, 5.79, 32.77], [-0.98, 3.83, 31.52], [-0.97, 7.69, 31.37], [2.67, 3.71, 31.56], [-4.7, 7.65, 31.35], [0.86, 3.71, 30.1], [-2.73, 3.87, 29.99], [-2.83, 7.69, 29.95], [-6.66, 7.61, 30.05], [-2.87, 9.65, 28.64], [0.23, 1.77, 28.81], [-2.71, 5.77, 28.57], [1.48, 5.68, 28.92], [-5.03, 9.62, 27.71], [-0.57, 5.77, 27.63]], "relaxed_positions_A": [[-2.77, 4.01, 6.69], [-2.77, 4.18, 8.34], [-2.77, 5.92, 8.56], [-0.93, 3.89, 8.88], [-2.77, 7.8, 10.72], [-0.93, 5.78, 11.02], [-0.92, 7.51, 11.25], [-0.92, 7.67, 12.91], [-2.77, 5.72, 13.51], [-2.77, 5.55, 15.17], [-2.77, 7.72, 15.4], [-0.92, 5.85, 15.7], [-2.77, 5.85, 17.52], [-0.92, 3.98, 17.83], [-0.92, 6.15, 18.05], [-0.92, 5.99, 19.72], [-2.77, 4.04, 20.32], [-2.77, 4.14, 21.98], [-2.71, 5.94, 22.2], [-0.91, 3.9, 22.65], [-2.77, 7.74, 24.46], [-0.9, 5.87, 24.47], [-0.91, 7.6, 24.82], [-0.72, 7.34, 26.59], [-2.77, 7.92, 6.69], [-2.77, 8.09, 8.34], [-2.77, 9.82, 8.56], [-0.93, 7.79, 8.88], [-6.46, 7.8, 10.72], [-4.61, 5.78, 11.02], [-4.61, 7.51, 11.25], [-4.61, 7.67, 12.91], [-2.77, 9.62, 13.51], [-2.77, 9.45, 15.17], [-6.45, 7.72, 15.4], [-4.61, 5.85, 15.7], [-2.77, 9.75, 17.52], [-0.92, 7.89, 17.83], [-4.61, 6.15, 18.05], [-4.61, 5.99, 19.72], [-2.77, 7.94, 20.32], [-2.77, 8.03, 21.98], [-2.83, 9.82, 22.21], [-0.93, 7.95, 22.62], [-6.49, 7.78, 24.36], [-4.64, 5.78, 24.95], [-4.63, 7.57, 24.84], [-4.76, 8.01, 26.51], [-6.45, 7.92, 6.69], [-6.45, 8.09, 8.34], [0.92, 2.02, 8.56], [-4.61, 7.79, 8.88], [0.92, 3.9, 10.72], [-4.61, 9.68, 11.02], [2.76, 3.61, 11.25], [2.77, 3.77, 12.91], [0.92, 1.82, 13.51], [0.92, 1.65, 15.17], [0.92, 3.82, 15.4], [-4.61, 9.75, 15.7], [0.92, 1.95, 17.52], [-4.61, 7.89, 17.83], [-4.61, 10.05, 18.05], [-4.61, 9.89, 19.72], [-6.45, 7.94, 20.32], [-6.44, 8.06, 21.98], [0.99, 2.04, 22.2], [-4.61, 7.78, 22.64], [0.95, 3.95, 24.3], [-4.62, 9.71, 24.53], [2.75, 3.62, 24.83], [2.6, 3.55, 26.55], [0.92, 4.01, 6.69], [0.92, 4.18, 8.34], [0.92, 5.92, 8.56], [2.76, 3.89, 8.88], [-2.77, 3.9, 10.72], [-0.93, 1.88, 11.02], [-0.92, 3.61, 11.25], [-0.92, 3.77, 12.91], [0.92, 5.72, 13.51], [0.92, 5.55, 15.17], [-2.77, 3.82, 15.4], [-0.92, 1.95, 15.7], [0.92, 5.85, 17.52], [2.77, 3.98, 17.83], [-0.92, 2.25, 18.05], [-0.92, 2.08, 19.72], [0.92, 4.04, 20.32], [0.94, 4.16, 21.97], [0.88, 5.96, 22.19], [2.78, 4.05, 22.57], [-2.74, 3.93, 24.37], [-0.89, 2.03, 25.0], [-0.9, 3.77, 24.77], [-0.79, 4.34, 26.51], [0.84, 3.82, 50.89], [-2.78, 7.87, 50.62], [-2.87, 9.97, 50.8], [0.75, 1.63, 50.68], [-2.77, 5.68, 50.6], [0.84, 6.03, 50.51], [-4.73, 5.76, 49.14], [-4.81, 9.71, 49.19], [-0.95, 1.9, 49.15], [-0.96, 5.72, 49.07], [-1.0, 3.8, 47.76], [-1.02, 7.7, 47.77], [2.68, 3.84, 47.82], [-4.71, 7.73, 47.8], [0.85, 3.82, 46.37], [-2.85, 3.83, 46.37], [-2.87, 7.72, 46.4], [-6.56, 7.72, 46.42], [-2.86, 9.67, 45.1], [0.82, 1.85, 45.07], [-2.85, 5.79, 45.07], [0.83, 5.77, 45.05], [-4.71, 5.77, 43.65], [-4.7, 9.67, 43.65], [-1.01, 1.87, 43.67], [-1.02, 5.77, 43.67], [-1.02, 3.82, 42.37], [-1.02, 7.7, 42.34], [2.68, 3.84, 42.34], [-4.7, 7.72, 42.32], [0.82, 3.82, 40.93], [-2.86, 3.82, 40.92], [-2.86, 7.72, 40.94], [-6.55, 7.72, 40.94], [-2.86, 9.67, 39.64], [0.82, 1.85, 39.61], [-2.85, 5.79, 39.61], [0.83, 5.77, 39.59], [-4.71, 5.77, 38.2], [-4.7, 9.67, 38.2], [-1.01, 1.87, 38.21], [-1.02, 5.77, 38.21], [-1.02, 3.82, 36.91], [-1.02, 7.7, 36.88], [2.68, 3.84, 36.88], [-4.7, 7.72, 36.86], [0.82, 3.82, 35.47], [-2.86, 3.82, 35.47], [-2.86, 7.72, 35.48], [-6.55, 7.72, 35.48], [-2.86, 9.67, 34.18], [0.82, 1.85, 34.15], [-2.85, 5.79, 34.15], [0.83, 5.77, 34.13], [-4.71, 5.77, 32.71], [-4.7, 9.57, 32.76], [-1.02, 1.86, 32.75], [-1.01, 5.82, 32.75], [-1.01, 3.87, 31.49], [-1.0, 7.72, 31.37], [2.65, 3.75, 31.52], [-4.73, 7.7, 31.33], [0.83, 3.75, 30.06], [-2.78, 3.91, 29.98], [-2.85, 7.73, 29.94], [-6.67, 7.67, 30.02], [-2.85, 9.69, 28.63], [0.22, 1.82, 28.75], [-2.76, 5.82, 28.55], [1.44, 5.74, 28.87], [-5.0, 9.64, 27.71], [-0.6, 5.79, 27.66]], "largest_force_eV_per_A": 0.015}, "notes_on_the_results": {"known_limit": "Our DFT code often warns that a k-mesh, which is shifted off Γ, lacks the crystal's symmetry. For 107 bulk crystals with that warning, the HSE06 gaps were within 0.1 eV of VASP's. Its effect on the slabs is untested. ", "warnings": ["ZnGeP₂'s bare levels, and so the dipole, are those of its partly filled plane, and may be far from a real surface's. So may the line-up, where the crystals hardly bond.", "In r²SCAN's narrower gaps the two crystals' bands overlap, so charge that passes between them may make the offsets too small."]}, "run_times": ["structure search with the learned potential PET-MAD and D3 (168 atoms): 622 s on 16 vCPUs (AMD EPYC).", "r²SCAN+rVV10 potentials and edges of a bulk crystal in our DFT code, 2 runs (8 to 16 atoms): 5 to 6 s each on 16 vCPUs (AMD EPYC).", "HSE06 band edges of a bulk crystal in our DFT code, 2 runs (8 to 16 atoms): 13 to 21 s each on 16 vCPUs (AMD EPYC, Intel Xeon).", "r²SCAN+rVV10 relaxation of a slab in our DFT code, 5 runs (72 to 168 atoms): 121 to 1,292 s each on 16 vCPUs (Intel Xeon).", "r²SCAN+rVV10 single point of a slab in our DFT code, 5 runs (72 to 168 atoms): 38 to 175 s each on 16 vCPUs (Intel Xeon)."]}